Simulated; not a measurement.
{"material": "P-3m1 CaMg₂Bi₂(0001) on P6₃/mmc CaIn₂P₂(0001)", "family": "junctions of semiconductors and insulators", "design": {"substrate": "CaIn2P2", "film": "CaMg2Bi2", "fit": 1}, "method": "One abrupt interface between two stoichiometric slabs in vacuum, at 0 K, with the film strained to the substrate. Indices are on the axes of each space group's standard setting. Each crystal was relaxed beforehand in r²SCAN+rVV10 in VASP. The learned potential PET-MAD ranked its faces and endings, and with D3 chose the arrangement, and but for magnetic metals and some other magnets set the film's thinning and inner displacements and each slab's far face, which DFT holds as they are. r²SCAN+rVV10 in our DFT code (PAW, 480 eV, dipole correction) relaxed up to 6 Å on each side of the interface, and the same atoms of each slab alone, for up to three pairs of endings. The values are those of the pair with the highest work of separation less the cost of its two cuts, which is the potential's less what the bare slabs gain in DFT. Band edges are those of the unstrained bulk crystals in HSE06, plus any spin–orbit shift, lined up by the atoms' potentials in each slab's middle, and followed to the interface along any field there. The spin–orbit shifts of CaMg₂Bi₂ are HSE06's own, on that build. They're how far the whole zone's edges move, against the mean potential, when the coupling is turned on. The spin–orbit shifts of CaIn₂P₂ are from r²SCAN in VASP.", "check_against_measurements": {"summary": "The valence offsets were compared with published measurements on 103 pairs, whatever face was measured, and the conduction offsets on 40, many of them derived from measured gaps. They were 0.91 and 0.93 eV off (root mean square). Half of the valence offsets were within 0.38 eV, but 19 missed by over 1 eV, and the worst by 3.9 eV. Sorted afterwards, those with a face that is said to be made neutral by a partly filled plane, or with a warning of a field, did no better than predicting no change, and those with a gap of over 6 eV were about 1.2 eV off. The work and the dipole are unchecked. About a fifth of the library was added after this comparison: most of its magnets, ordered alloys and semimetals, every crystal of over 24 atoms, and those with Pr, Nd or a noble gas.", "properties": {"valence offset": {"bar": "missed, with a mean error in a change of 0.92 eV, against a bar of 0.35 and 1.76 for predicting no change", "least_change_taken_as_resolved": "0.95 eV"}, "conduction offset": {"bar": "missed, with a mean error in a change of 0.70 eV, against a bar of 0.35 and 1.42 for predicting no change", "least_change_taken_as_resolved": "0.95 eV"}}}, "warnings": ["Nothing tests how far the two crystals would react in time, or whether this interface could be grown. Other faces, endings or oxygen contents can give very different values."], "caution": "Some of these results are doubtful; see the notes after them.", "substrate": {"formula": "CaIn2P2", "space_group": "P6_3/mmc", "lattice_lengths_A": [4.036, 4.036, 17.422], "face": "(0001)", "cells_in_the_ending": 1, "outer_planes_before_relaxing": "In, P at 1.2 Å, Ca at 3.0 Å", "on_the_relaxed_bare_face": "each element's outermost atom lies at a depth of 0.0 Å for In, 1.6 Å for P and 3.6 Å for Ca", "hse06_gap_eV": 1.14, "r2scan_rvv10_gap_without_spin_orbit_coupling_eV": 0.86, "spin_orbit_coupling_included": true, "bare_ionisation_energy_eV": 4.52, "bare_electron_affinity_eV": 3.38}, "film": {"formula": "CaMg2Bi2", "space_group": "P-3m1", "lattice_lengths_A": [4.734, 4.734, 7.651], "face": "(0001)", "cells_in_the_ending": 1, "outer_planes_before_relaxing": "Mg, Bi at 1.0 Å, Ca at 2.8 Å", "on_the_relaxed_bare_face": "each element's outermost atom lies at a depth of 0.0 Å for Mg, 0.7 Å for Bi and 2.7 Å for Ca", "note": "The lattice lengths are the unstrained crystal's, and the bare levels the strained film's.", "hse06_gap_eV": 0.5, "r2scan_rvv10_gap_without_spin_orbit_coupling_eV": 1.05, "spin_orbit_coupling_included": true, "bare_ionisation_energy_eV": 3.0, "bare_electron_affinity_eV": 2.5}, "fit": "3 cells of CaMg₂Bi₂(0001) on 4 of CaIn₂P₂(0001), with [01-10] along [11-20], in 56.4 Å² and 105 atoms; the film is strained by −1.6% and −1.6% in the plane and +1.0% along its normal", "values": {"valence_offset_eV": 0.4, "conduction_offset_eV": -0.24, "work_of_separation_J_per_m2": 1.1, "shortest_distance_across_A": 2.81, "interface_dipole_eV": -1.11, "alignment": "straddling (type I), with the lower conduction edge in CaMg₂Bi₂ and the higher valence edge in CaMg₂Bi₂"}, "standard_errors": {}, "definitions": {"valence_offset_eV": "The film's valence edge less the substrate's.", "conduction_offset_eV": "The film's conduction edge less the substrate's.", "work_of_separation_J_per_m2": "The energy to part the interface into two relaxed slabs, with the film still strained.", "shortest_distance_across_A": "The shortest distance between an atom of the substrate and one of the film.", "interface_dipole_eV": "How far joining raises the film's levels against the substrate's, from where a common vacuum level puts them."}, "search": ["the learned potential PET-MAD, with D3's dispersion, relaxed 32 placings, and has a work of separation of 1.15 J/m² for this one", "CaIn₂P₂ ends, before relaxing and in one cell of its face, in In, P at 1.2 Å, Ca at 3.0 Å", "CaMg₂Bi₂ ends, before relaxing and in one cell of its face, in Mg, Bi at 1.0 Å, Ca at 2.8 Å"], "other_endings": [], "bonding": "shortest distance across 2.81 Å (Mg–In, the film's atom first); contacts within 1.17 times their covalent radii and 0.7 Å of both atoms' shortest: Mg–In 5.3 per nm² at 2.81–2.84 Å, Bi–In 1.8 per nm² at 3.01 Å", "structure": {"cell_A": [[8.071, 0.0, 0.0], [-4.036, 6.99, 0.0], [0.0, 0.0, 60.48]], "symbols": "In P Ca P In In P Ca P In In P Ca P In In P Ca P In In P Ca P In In P Ca P In In P Ca P In In P Ca P In In P Ca P In In P Ca P In In P Ca P In In P Ca P In Mg Bi Ca Bi Mg Mg Bi Ca Bi Mg Mg Bi Ca Bi Mg Mg Bi Ca Bi Mg Mg Bi Ca Bi Mg Mg Bi Ca Bi Mg Mg Bi Ca Bi Mg Mg Bi Ca Bi Mg Mg Bi Ca Bi Mg", "substrate_atoms": 60, "positions_from_the_learned_potential_A": [[2.02, 1.16, 6.71], [0.0, 2.33, 7.97], [0.0, 0.0, 9.69], [2.02, 1.16, 11.51], [0.0, 2.33, 12.69], [0.0, 2.33, 15.47], [2.02, 1.16, 16.64], [0.0, 0.0, 18.43], [0.0, 2.33, 20.22], [2.02, 1.16, 21.4], [2.02, 1.16, 24.18], [0.0, 2.33, 25.36], [-4.02, 6.99, 27.18], [2.03, 1.21, 28.94], [-0.0, 2.33, 30.12], [-0.0, 4.66, 6.71], [-2.02, 5.83, 7.97], [-2.02, 3.5, 9.69], [0.0, 4.66, 11.51], [-2.02, 5.82, 12.69], [-2.02, 5.82, 15.47], [0.0, 4.66, 16.64], [-2.02, 3.49, 18.43], [-2.02, 5.82, 20.22], [0.0, 4.66, 21.4], [0.0, 4.66, 24.18], [-2.02, 5.82, 25.36], [6.04, 3.48, 27.18], [-0.05, 4.65, 28.93], [-2.08, 5.8, 30.16], [6.05, 1.16, 6.71], [4.04, 2.33, 7.97], [4.04, 0.0, 9.69], [6.05, 1.16, 11.51], [4.04, 2.33, 12.69], [4.04, 2.33, 15.47], [6.05, 1.16, 16.64], [4.04, 0.0, 18.43], [4.04, 2.33, 20.22], [6.05, 1.16, 21.4], [6.05, 1.16, 24.18], [4.04, 2.33, 25.36], [4.03, 0.0, 27.24], [6.08, 1.13, 28.93], [4.04, 2.4, 30.16], [4.04, 4.66, 6.71], [2.02, 5.83, 7.97], [2.02, 3.5, 9.69], [4.04, 4.66, 11.51], [2.02, 5.82, 12.69], [2.02, 5.82, 15.47], [4.04, 4.66, 16.64], [2.02, 3.49, 18.43], [2.02, 5.82, 20.22], [4.04, 4.66, 21.4], [4.04, 4.66, 24.18], [2.02, 5.82, 25.36], [2.0, 3.51, 27.18], [4.03, 4.66, 28.78], [2.06, 5.79, 30.16], [-0.0, 2.35, 53.77], [1.35, 0.01, 53.08], [2.7, 2.34, 51.1], [0.0, 2.34, 49.22], [1.35, 0.01, 48.2], [0.0, 2.34, 46.25], [1.35, 0.01, 45.23], [2.69, 2.34, 43.36], [0.0, 2.34, 41.49], [1.35, 0.01, 40.48], [0.0, 2.34, 38.52], [1.34, 0.02, 37.51], [2.67, 2.31, 35.61], [0.0, 2.34, 33.11], [-2.59, 6.76, 32.74], [4.03, 4.68, 53.77], [5.38, 2.34, 53.08], [-1.34, 4.67, 51.1], [4.04, 4.67, 49.22], [5.38, 2.34, 48.2], [4.04, 4.67, 46.25], [5.38, 2.34, 45.23], [-1.34, 4.67, 43.36], [4.04, 4.67, 41.49], [5.38, 2.34, 40.48], [4.04, 4.67, 38.52], [5.39, 2.35, 37.51], [-1.3, 4.65, 35.61], [4.04, 4.67, 34.06], [5.13, 2.37, 32.75], [4.03, 0.02, 53.77], [1.35, 4.67, 53.08], [6.73, 0.01, 51.1], [4.04, 0.01, 49.22], [1.35, 4.67, 48.2], [4.04, 0.01, 46.25], [1.35, 4.67, 45.23], [6.73, 0.01, 43.36], [4.04, 0.01, 41.49], [1.35, 4.67, 40.48], [4.04, 0.01, 38.52], [1.35, 4.66, 37.51], [6.72, 0.05, 35.6], [4.04, 0.01, 33.94], [1.5, 4.87, 32.75]], "relaxed_positions_A": [[2.02, 1.16, 6.71], [0.0, 2.33, 7.97], [0.0, 0.0, 9.69], [2.02, 1.16, 11.51], [0.0, 2.33, 12.69], [0.0, 2.33, 15.47], [2.02, 1.16, 16.64], [0.0, 0.0, 18.43], [0.0, 2.33, 20.22], [2.02, 1.16, 21.4], [2.02, 1.16, 24.18], [0.0, 2.33, 25.36], [-4.02, 6.99, 27.14], [2.02, 1.2, 28.94], [0.0, 2.33, 30.11], [-0.0, 4.66, 6.71], [-2.02, 5.83, 7.97], [-2.02, 3.5, 9.69], [0.0, 4.66, 11.51], [-2.02, 5.82, 12.69], [-2.02, 5.82, 15.47], [0.0, 4.66, 16.64], [-2.02, 3.49, 18.43], [-2.02, 5.82, 20.22], [0.0, 4.66, 21.4], [0.0, 4.66, 24.18], [-2.02, 5.82, 25.36], [6.04, 3.49, 27.14], [-0.04, 4.66, 28.97], [-2.07, 5.81, 30.15], [6.05, 1.16, 6.71], [4.04, 2.33, 7.97], [4.04, 0.0, 9.69], [6.05, 1.16, 11.51], [4.04, 2.33, 12.69], [4.04, 2.33, 15.47], [6.05, 1.16, 16.64], [4.04, 0.0, 18.43], [4.04, 2.33, 20.22], [6.05, 1.16, 21.4], [6.05, 1.16, 24.18], [4.04, 2.33, 25.36], [4.03, 0.0, 27.19], [6.07, 1.15, 28.96], [4.02, 2.38, 30.14], [4.04, 4.66, 6.71], [2.02, 5.83, 7.97], [2.02, 3.5, 9.69], [4.04, 4.66, 11.51], [2.02, 5.82, 12.69], [2.02, 5.82, 15.47], [4.04, 4.66, 16.64], [2.02, 3.49, 18.43], [2.02, 5.82, 20.22], [4.04, 4.66, 21.4], [4.04, 4.66, 24.18], [2.02, 5.82, 25.36], [2.01, 3.51, 27.14], [4.02, 4.67, 28.84], [2.06, 5.82, 30.13], [-0.02, 2.34, 53.64], [1.33, 0.01, 52.95], [2.68, 2.34, 50.96], [-0.02, 2.34, 49.09], [1.33, 0.0, 48.07], [-0.02, 2.34, 46.11], [1.33, 0.01, 45.09], [2.67, 2.34, 43.23], [-0.02, 2.34, 41.36], [1.33, 0.0, 40.34], [-0.02, 2.34, 38.39], [1.32, 0.0, 37.37], [2.63, 2.29, 35.49], [-0.02, 2.33, 33.12], [-2.65, 6.8, 32.71], [4.02, 4.67, 53.64], [5.36, 2.34, 52.95], [-1.36, 4.67, 50.96], [4.02, 4.67, 49.09], [5.36, 2.33, 48.07], [4.02, 4.67, 46.11], [5.37, 2.34, 45.09], [-1.36, 4.67, 43.23], [4.02, 4.67, 41.36], [5.36, 2.33, 40.34], [4.02, 4.67, 38.39], [5.36, 2.34, 37.36], [-1.32, 4.64, 35.49], [4.01, 4.67, 33.93], [5.17, 2.4, 32.71], [4.02, 0.01, 53.64], [1.33, 4.67, 52.95], [6.71, 0.01, 50.96], [4.02, 0.01, 49.09], [1.33, 4.66, 48.07], [4.02, 0.01, 46.11], [1.33, 4.67, 45.09], [6.71, 0.01, 43.23], [4.02, 0.01, 41.36], [1.33, 4.66, 40.34], [4.02, 0.01, 38.39], [1.33, 4.66, 37.36], [6.71, 0.06, 35.5], [4.03, -0.0, 33.71], [1.46, 4.79, 32.71]], "largest_force_eV_per_A": 0.026}, "notes_on_the_results": {"warnings": ["Alone, the slab of CaIn₂P₂ has states deep in its gap, as a face that isn't fully reconstructed does. Its bare levels, the dipole and the work may therefore be far from a real surface's, and so may the line-up where the crystals hardly bond.", "The joined cell has next to no gap in r²SCAN, so the offsets depend on how the states there are filled.", "The comparison with measurements had no search of the whole zone, and took every spin–orbit shift from r²SCAN, so it doesn't test how the edges of CaMg₂Bi₂ are found here."]}, "run_times": ["structure search with the learned potential PET-MAD and D3 (105 atoms): 98 s on 16 vCPUs (AMD EPYC).", "r²SCAN+rVV10 potentials and edges of a bulk crystal in our DFT code, 2 runs (5 to 10 atoms): 5 to 14 s each on 16 vCPUs (AMD EPYC, Intel Xeon).", "HSE06 band edges of a bulk crystal in our DFT code, 2 runs (5 to 10 atoms): 13 to 15 s each on 16 vCPUs (AMD EPYC, Intel Xeon).", "r²SCAN+rVV10 relaxation of a slab in our DFT code, 3 runs (45 to 105 atoms): 29 to 488 s each on 16 vCPUs (Intel Xeon).", "r²SCAN+rVV10 single point of a slab in our DFT code, 3 runs (45 to 105 atoms): 32 to 216 s each on 16 vCPUs (AMD EPYC, Intel Xeon).", "HSE06 band edges of CaIn₂P₂, at listed points and over the zone, in our DFT code (10 atoms): 13 s on 16 vCPUs (AMD EPYC).", "HSE06 band edges of CaMg₂Bi₂, at listed points and over the zone, in our DFT code (5 atoms): 13 s on 16 vCPUs (AMD EPYC).", "HSE06 band edges of CaMg₂Bi₂ over the zone, without and with spin–orbit coupling, each started from r²SCAN, in our DFT code (5 atoms): 109 s on 16 vCPUs (Intel Xeon)."]}